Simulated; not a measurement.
{"material": "P6₃/mmc Zr₂InN(0001) on Pnma GdScO₃(110)", "family": "metals on semiconductors and insulators", "design": {"substrate": "GdScO3", "film": "Zr2InN", "fit": 1}, "method": "One abrupt interface between two stoichiometric slabs in vacuum, at 0 K, with the film strained to the substrate. Indices are on the axes of each space group's standard setting. Each crystal was relaxed beforehand in r²SCAN+rVV10 in VASP. The learned potential PET-MAD ranked its faces and endings, and with D3 chose the arrangement, and but for magnetic metals and some other magnets set the film's thinning and inner displacements and each slab's far face, which DFT holds as they are. r²SCAN+rVV10 in our DFT code (PAW, 480 eV, dipole correction) relaxed up to 6 Å on each side of the interface, and the same atoms of each slab alone, for up to three pairs of endings. The values are those of the pair with the highest work of separation less the cost of its two cuts, which is the potential's less what the bare slabs gain in DFT. Band edges are those of the unstrained bulk crystals in HSE06, plus any spin–orbit shift from r²SCAN in VASP, lined up by the atoms' potentials in each slab's middle, and followed to the interface along any field there.", "check_against_measurements": {"summary": "The barriers were compared with published measurements on 249 pairs, whatever face was measured and with a pair's two barriers related by its measured gap, and were 0.45 eV off for electrons and 0.53 for holes (root mean square), with the largest misses on wide gaps. Their differences between two substrates under one metal beat predicting none, though for electrons only narrowly without the gaps of over 5 eV, but those between two metals on one substrate didn't: they were 0.44 eV off against 0.38, though 70% of those measured at 0.2 eV or more had the right sign. The works were compared with those of 62 pairs, mostly from liquid drops on ceramics or glass and then raised by 28% (the median by which the solid metals' calculated surface energies exceed their liquids' measured surface tensions), and were 0.76 J/m² too high on average, most of all on nitrides, SiC and diamond, and their differences were worse than predicting none (1.04 against 0.54 J/m²). The dipole is unchecked. Where two metals' barriers were calculated to differ by 0.65 eV or more, the measured difference was typically a third of that, so a ranking of metals is the calculation's, and may not hold in real contacts. The 25 electron barriers that were calculated at 0.6 eV or less, with 1.5 eV or more for holes, were 0.5 eV too low on average. About a fifth of the library was added after this comparison: most of its magnets, ordered alloys and semimetals, every crystal of over 24 atoms, and those with Pr, Nd or a noble gas. Eleven electron barriers with those metals, seven of them Cr's, were then 0.77 eV off, or 0.43 without Cr on BN, which was 2.2 eV too low. Three more were stopped unfinished.", "properties": {"electron barrier": {"bar": "missed, with an error in a change of substrate of 0.63 eV, against a bar of 0.40 and 1.31 for predicting no change", "least_change_taken_as_resolved": "0.65 eV"}, "hole barrier": {"bar": "missed, with an error in a change of substrate of 0.80 eV, against a bar of 0.40 and 1.71 for predicting no change", "least_change_taken_as_resolved": "0.8 eV"}}, "failed": {"a barrier's change between two metals on one substrate": "an error of 0.44 eV, against a bar of 0.40 and 0.38 for predicting no change", "work of separation": "an error in a change of 1.04 J/m², against a bar of 0.45 and 0.54 for predicting no change"}}, "known_limit": "Against measurements of liquid metals on crystals with a gap, this method's works of separation did worse than predicting no change. They are those of ideal, clean faces, and can be many times the measured ones, above all on diamond, SiC and nitrides. Where our DFT code holds a lanthanide's 4f shell in the core, it uses pslibrary's PAW files with an added f projector. That projector was set by agreement with VASP, so a repeat in VASP isn't wholly independent.", "warnings": ["The 4f electrons of Gd are held in the core, as for a trivalent atom, by pslibrary's PAW files with an added f projector that was set by agreement with VASP.", "Nothing tests how far the two crystals would react in time, or whether this interface could be grown. Other faces, endings or oxygen contents can give very different values."], "caution": "Some of these results are doubtful; see the notes after them.", "substrate": {"formula": "GdScO3", "space_group": "Pnma", "lattice_lengths_A": [5.74, 7.91, 5.451], "face": "(110)", "cells_in_the_ending": 1, "outer_planes_before_relaxing": "O₂, GdO at 0.7 Å, Sc₂ at 1.4 Å, GdO at 2.1 Å (the cut goes through a plane of GdO₃, and leaves it partly filled, with O₂)", "on_the_relaxed_bare_face": "each element's outermost atom lies at a depth of 0.0 Å for O, 0.5 Å for Gd and 1.2 Å for Sc", "hse06_gap_eV": 6.28, "r2scan_rvv10_gap_without_spin_orbit_coupling_eV": 5.03, "spin_orbit_coupling_included": true, "bare_ionisation_energy_eV": 7.43, "bare_electron_affinity_eV": 1.15}, "film": {"formula": "Zr2InN", "space_group": "P6_3/mmc", "lattice_lengths_A": [3.285, 3.285, 14.876], "face": "(0001)", "cells_in_the_ending": 1, "outer_planes_before_relaxing": "Zr, N at 1.3 Å, Zr at 2.5 Å", "on_the_relaxed_bare_face": "each element's outermost atom lies at a depth of 0.0 Å for Zr, 1.3 Å for N and 5.0 Å for In", "note": "The lattice lengths are the unstrained crystal's, and the bare levels the strained film's.", "bare_work_function_eV": 4.59}, "fit": "6 cells of Zr₂InN(0001) on 1 of GdScO₃(110), with [1-100] along [001], in 53.3 Å² and 128 atoms; the film is strained by −0.8% and −4.2% in the plane and +1.8% along its normal", "values": {"electron_barrier_eV": 1.84, "hole_barrier_eV": 4.44, "work_of_separation_J_per_m2": 2.51, "shortest_distance_across_A": 2.16, "interface_dipole_eV": 1.59}, "standard_errors": {}, "definitions": {"electron_barrier_eV": "The substrate's conduction edge less the Fermi level.", "hole_barrier_eV": "The Fermi level less the substrate's valence edge.", "work_of_separation_J_per_m2": "The energy to part the interface into two relaxed slabs, with the film still strained.", "shortest_distance_across_A": "The shortest distance between an atom of the substrate and one of the film.", "interface_dipole_eV": "How far joining raises the film's levels against the substrate's, from where a common vacuum level puts them."}, "search": ["the learned potential PET-MAD, with D3's dispersion, relaxed 64 placings of 4 pairs of endings, and has a work of separation of 2.25 J/m² for this one", "GdScO₃ ends, before relaxing and in one cell of its face, in O₂, GdO at 0.7 Å, Sc₂ at 1.4 Å, GdO at 2.1 Å (the cut goes through a plane of GdO₃, and leaves it partly filled, with O₂)", "Zr₂InN ends, before relaxing and in one cell of its face, in Zr, N at 1.3 Å, Zr at 2.5 Å", "the potential has no spin, and was given Y in place of Gd"], "other_endings": ["in the same DFT with GdScO₃ ending in Gd, O₂ at 0.4 Å, O at 0.9 Å, Sc₂ at 1.5 Å (the cut goes through a plane of GdO₄, and leaves it partly filled, with O₂), which ranks 0.36 J/m² behind: electron barrier 2.03 eV, hole barrier 4.25 eV, dipole +3.11 eV and work of separation 2.05 J/m², with a bare ionisation energy of 5.73 eV for GdScO₃ and Zr–O nearest across (its joined cell's furthest atom, of Gd, moved 1.18 Å)", "in the same DFT with GdScO₃ ending in Gd, O₂ at 0.4 Å, O at 0.9 Å, Sc₂ at 1.5 Å (the cut goes through a plane of GdO₄, and leaves it partly filled, with O₂) and Zr₂InN ending in In, Zr at 2.5 Å, which ranks 1.47 J/m² behind: electron barrier 2.79 eV, hole barrier 3.50 eV, dipole +1.81 eV and work of separation 0.95 J/m², with a bare ionisation energy of 5.73 eV for GdScO₃, a bare work function of 4.04 eV for Zr₂InN and In–O nearest across (its joined cell's furthest atom, of Gd, moved 0.76 Å)"], "bonding": "shortest distance across 2.16 Å (Zr–O, the film's atom first); contacts within 1.17 times their covalent radii and 0.7 Å of both atoms' shortest: Zr–O 13.1 per nm² at 2.16–2.43 Å, Zr–Sc 1.9 per nm² at 3.26 Å", "structure": {"cell_A": [[5.451, 0.0, 0.0], [0.0, 9.773, 0.0], [0.0, 0.0, 46.08]], "symbols": "O O Gd O Sc Sc O Gd O O O O Gd O Sc Sc O Gd O O O O Gd O Sc Sc O Gd O O O O Gd O Sc Sc O Gd O O O O Gd O Sc Sc O Gd O O O O Gd O Sc Sc O Gd O O O O Gd O Sc Sc O Gd O O O O Gd O Sc Sc O Gd O O In Zr N Zr In Zr N Zr In Zr N Zr In Zr N Zr In Zr N Zr In Zr N Zr In Zr N Zr In Zr N Zr In Zr N Zr In Zr N Zr In Zr N Zr In Zr N Zr", "substrate_atoms": 80, "positions_from_the_learned_potential_A": [[0.71, 5.68, 6.56], [3.46, 7.31, 7.09], [2.66, 5.28, 7.12], [3.91, 3.26, 7.27], [2.58, 2.1, 8.1], [5.28, 6.84, 7.81], [1.36, 0.52, 8.3], [2.69, 8.53, 8.78], [1.79, 3.82, 8.77], [4.29, 5.5, 9.03], [1.56, 6.65, 9.14], [4.81, 8.36, 9.3], [5.11, 3.49, 9.18], [3.84, 1.46, 9.51], [0.12, 0.34, 10.05], [2.61, 5.22, 10.23], [1.7, 9.03, 10.79], [0.07, 7.07, 11.03], [0.76, 2.15, 10.94], [3.74, 3.74, 11.23], [1.03, 5.05, 11.47], [3.4, 6.63, 11.57], [2.86, 1.69, 11.61], [4.42, 9.54, 11.86], [2.73, 8.43, 12.45], [0.0, 3.54, 12.45], [1.04, 7.36, 13.05], [2.63, 5.35, 13.32], [2.05, 0.43, 13.37], [4.41, 2.1, 13.57], [1.68, 3.3, 13.65], [4.77, 4.97, 13.85], [5.35, 0.05, 13.9], [3.77, 7.81, 14.17], [0.0, 6.74, 14.77], [2.73, 1.86, 14.77], [1.68, 5.67, 15.37], [0.1, 3.67, 15.64], [0.68, 8.52, 15.69], [3.77, 0.41, 15.89], [1.04, 1.62, 15.97], [3.41, 3.28, 16.18], [2.83, 8.13, 16.22], [4.41, 6.13, 16.49], [2.73, 5.06, 17.1], [0.0, 0.17, 17.1], [1.04, 3.99, 17.7], [2.63, 1.98, 17.97], [2.05, 6.83, 18.01], [4.41, 8.5, 18.22], [1.68, 9.7, 18.3], [4.77, 1.6, 18.5], [5.35, 6.45, 18.55], [3.77, 4.44, 18.82], [0.0, 3.37, 19.42], [2.73, 8.26, 19.42], [1.69, 2.29, 20.04], [0.12, 0.31, 20.25], [0.71, 5.18, 20.3], [3.75, 6.76, 20.52], [1.05, 8.05, 20.66], [3.45, 9.68, 20.84], [2.82, 4.73, 20.83], [4.4, 2.89, 21.17], [2.78, 1.7, 21.75], [5.44, 6.56, 21.61], [1.13, 0.59, 22.36], [2.55, 8.4, 22.54], [2.01, 3.48, 22.69], [4.42, 5.13, 22.95], [1.7, 6.3, 22.9], [4.67, 8.03, 23.05], [5.34, 3.06, 23.25], [4.01, 1.25, 23.33], [5.37, 9.74, 23.93], [2.69, 4.83, 24.09], [1.57, 8.6, 24.55], [0.1, 6.61, 24.49], [0.91, 4.55, 25.38], [3.57, 6.05, 25.63], [3.51, 9.18, 39.52], [4.42, 1.06, 36.99], [5.32, 9.2, 35.73], [3.5, 9.2, 34.43], [4.38, 1.05, 31.93], [3.47, 9.23, 29.43], [5.33, 9.24, 28.17], [4.41, 1.08, 26.86], [3.51, 2.67, 39.52], [4.42, 4.31, 36.99], [5.32, 2.68, 35.73], [3.5, 2.68, 34.43], [4.38, 4.31, 31.93], [3.52, 2.69, 29.42], [5.35, 2.67, 28.12], [4.49, 4.3, 26.84], [0.79, 1.04, 39.52], [1.69, 2.68, 36.99], [2.59, 1.05, 35.73], [0.78, 1.06, 34.43], [1.66, 2.68, 31.93], [0.79, 1.05, 29.39], [2.58, 1.06, 28.09], [1.7, 2.69, 26.76], [3.51, 5.93, 39.52], [4.42, 7.57, 36.99], [5.32, 5.94, 35.73], [3.5, 5.94, 34.43], [4.38, 7.57, 31.93], [3.53, 5.91, 29.5], [5.34, 5.93, 28.25], [4.41, 7.58, 27.09], [0.79, 4.3, 39.52], [1.69, 5.94, 36.99], [2.59, 4.31, 35.73], [0.78, 4.31, 34.43], [1.66, 5.94, 31.93], [0.79, 4.28, 29.46], [2.64, 4.26, 28.15], [1.75, 5.91, 27.06], [0.79, 7.56, 39.52], [1.69, 9.2, 36.99], [2.59, 7.57, 35.73], [0.78, 7.57, 34.43], [1.66, 9.2, 31.93], [0.79, 7.59, 29.49], [2.57, 7.58, 28.22], [1.61, 9.12, 26.57]], "relaxed_positions_A": [[0.71, 5.68, 6.56], [3.46, 7.31, 7.09], [2.66, 5.28, 7.12], [3.91, 3.26, 7.27], [2.58, 2.1, 8.1], [5.28, 6.84, 7.81], [1.36, 0.52, 8.3], [2.69, 8.53, 8.78], [1.79, 3.82, 8.77], [4.29, 5.5, 9.03], [1.56, 6.65, 9.14], [4.81, 8.36, 9.3], [5.11, 3.49, 9.18], [3.84, 1.46, 9.51], [0.12, 0.34, 10.05], [2.61, 5.22, 10.23], [1.7, 9.03, 10.79], [0.07, 7.07, 11.03], [0.76, 2.15, 10.94], [3.74, 3.74, 11.23], [1.03, 5.05, 11.47], [3.4, 6.63, 11.57], [2.86, 1.69, 11.61], [4.42, 9.54, 11.86], [2.73, 8.43, 12.45], [0.0, 3.54, 12.45], [1.04, 7.36, 13.05], [2.63, 5.35, 13.32], [2.05, 0.43, 13.37], [4.41, 2.1, 13.57], [1.68, 3.3, 13.65], [4.77, 4.97, 13.85], [5.35, 0.05, 13.9], [3.77, 7.81, 14.17], [0.0, 6.74, 14.77], [2.73, 1.86, 14.77], [1.68, 5.67, 15.37], [0.1, 3.67, 15.64], [0.68, 8.52, 15.69], [3.77, 0.41, 15.89], [1.04, 1.62, 15.97], [3.41, 3.28, 16.18], [2.83, 8.13, 16.22], [4.41, 6.13, 16.49], [2.73, 5.06, 17.1], [0.0, 0.17, 17.1], [1.04, 3.99, 17.7], [2.63, 1.98, 17.97], [2.05, 6.83, 18.01], [4.41, 8.5, 18.22], [1.68, 9.7, 18.3], [4.77, 1.6, 18.5], [5.35, 6.45, 18.55], [3.77, 4.44, 18.82], [0.0, 3.37, 19.42], [2.73, 8.26, 19.42], [1.68, 2.32, 20.04], [0.11, 0.32, 20.31], [0.69, 5.14, 20.32], [3.78, 6.77, 20.5], [1.04, 8.02, 20.63], [3.4, 9.69, 20.79], [2.82, 4.72, 20.9], [4.42, 2.82, 21.16], [2.78, 1.69, 21.79], [5.44, 6.55, 21.63], [1.12, 0.6, 22.4], [2.57, 8.41, 22.6], [2.05, 3.44, 22.73], [4.41, 5.1, 22.93], [1.74, 6.26, 22.87], [4.72, 8.04, 22.99], [5.35, 3.03, 23.29], [3.98, 1.16, 23.34], [5.39, 9.72, 23.98], [2.69, 4.81, 24.13], [1.55, 8.54, 24.6], [0.1, 6.61, 24.5], [0.94, 4.54, 25.37], [3.55, 6.04, 25.63], [3.52, 9.2, 39.56], [4.42, 1.07, 37.02], [5.32, 9.21, 35.76], [3.51, 9.21, 34.47], [4.39, 1.07, 31.97], [3.47, 9.25, 29.43], [5.34, 9.25, 28.18], [4.42, 1.07, 26.87], [3.52, 2.68, 39.56], [4.42, 4.32, 37.02], [5.32, 2.69, 35.76], [3.51, 2.7, 34.47], [4.39, 4.32, 31.97], [3.52, 2.69, 29.42], [5.36, 2.68, 28.14], [4.51, 4.34, 26.89], [0.79, 1.05, 39.56], [1.69, 2.7, 37.02], [2.6, 1.07, 35.76], [0.78, 1.07, 34.47], [1.66, 2.69, 31.97], [0.8, 1.07, 29.39], [2.58, 1.05, 28.08], [1.7, 2.74, 26.82], [3.52, 5.94, 39.56], [4.42, 7.58, 37.02], [5.32, 5.95, 35.76], [3.51, 5.95, 34.47], [4.39, 7.58, 31.97], [3.5, 5.92, 29.52], [5.34, 5.94, 28.3], [4.41, 7.57, 27.1], [0.79, 4.31, 39.56], [1.69, 5.95, 37.02], [2.6, 4.32, 35.76], [0.78, 4.32, 34.47], [1.66, 5.95, 31.97], [0.78, 4.29, 29.48], [2.64, 4.29, 28.19], [1.76, 5.93, 27.05], [0.79, 7.57, 39.56], [1.69, 9.21, 37.02], [2.6, 7.58, 35.76], [0.78, 7.58, 34.47], [1.66, 9.21, 31.97], [0.78, 7.62, 29.49], [2.55, 7.61, 28.23], [1.63, 9.14, 26.67]], "largest_force_eV_per_A": 0.008}, "notes_on_the_results": {"warnings": ["GdScO₃'s bare levels, and so the dipole, are those of its partly filled plane, and may be far from a real surface's. So may the line-up, where the crystals hardly bond."]}, "run_times": ["structure search with the learned potential PET-MAD and D3 (128 atoms): 371 s on 16 vCPUs (AMD EPYC).", "r²SCAN+rVV10 potentials and edges of a bulk crystal in our DFT code (20 atoms): 10 s on 16 vCPUs (AMD EPYC).", "HSE06 band edges of a bulk crystal in our DFT code (20 atoms): 62 s on 60 vCPUs (AMD EPYC).", "r²SCAN+rVV10 relaxation of a slab in our DFT code, 7 runs (80 to 128 atoms): 330 to 4,503 s each on 16 vCPUs (Intel Xeon).", "r²SCAN+rVV10 single point of a slab in our DFT code, 5 runs (80 to 128 atoms): 250 to 4,673 s each on 16 vCPUs (Intel Xeon).", "r²SCAN+rVV10 relaxation of a slab in our DFT code, 2 runs (48 atoms): 110 to 134 s each on 16 vCPUs (Intel Xeon).", "r²SCAN+rVV10 single point of a slab in our DFT code, 2 runs (48 atoms): 47 to 82 s each on 16 vCPUs (Intel Xeon)."]}